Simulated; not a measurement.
{"formula": "Cs2LiLuAs2", "space_group": "Ibam", "property": "band gap", "method": {"name": "HSE06, without phonons or spin–orbit coupling, but for the values that name the coupling", "program": "dft", "known_error": "In our tests on 150 semiconductors to which it gave 1 to 4 eV, HSE06 missed the measured gap by 0.3 eV on average, and was up to about 1 eV too narrow in ionic ones."}, "notes": ["HSE06's band edges were sought on its k-mesh, at points where the ground state's bands lie at or near their edges, and where its own levels pointed to a narrower gap. So a place that symmetry doesn't fix is usually taken from those bands, and is only rough.", "Coordinates of k are in the reciprocal axes of the conventional cell."], "structure": {"cell": {"a": 6.831, "b": 16.35, "c": 6.894}, "sites": [["Cs", "8j", 0.212, 0.182, 0], ["Li", "4a", 0, 0, 0.25], ["Lu", "4b", 0.5, 0, 0.25], ["As", "8j", 0.2388, 0.4149, 0]], "relaxed_in": "r²SCAN+rVV10", "starting_structure": "a guess, made by putting other elements into another crystal's structure, and relaxing or resizing it with learned potentials"}, "values": {"band_gap_eV": 1.82, "gap_type": "indirect", "valence_top_at": "near k = (0.5, 0, 0)", "conduction_bottom_at": "Γ", "least_direct_gap_eV": 2.13, "least_direct_gap_at": "near k = (0.5, 0, 0)", "band_gap_with_spin_orbit_eV": 1.82}, "ground_state": {"method": "r²SCAN+rVV10", "program": "dft", "energy_above_hull_meV_per_atom": 0, "band_gap_eV": 1.45, "magnetic_order": "none"}, "notes_on_the_results": {"notes": ["Spin–orbit coupling doesn't change the gap in r²SCAN on this structure, and so is taken not to change HSE06's."]}, "run_times": {"this_property": ["HSE06 single point with band energies (12 atoms, 48 k-points, bands at 1 k-point): 34 s on 16 vCPUs (Intel Xeon).", "r²SCAN single point, 2 runs (12 atoms): 16 s (32 k-points) and 29 s (120 k-points) on 4 vCPUs (Intel Xeon).", "r²SCAN single point with band energies (12 atoms, 32 k-points, bands at 61 k-points): 13 s on 16 vCPUs (Intel Xeon).", "r²SCAN single point with band energies, 2 runs (12 atoms, 32 k-points, bands at 22 k-points): 31 to 33 s each on 4 vCPUs (Intel Xeon).", "r²SCAN+SOC single point with band energies (12 atoms, 32 k-points, with a search for the band edges over many further k-points): 23 s on 16 vCPUs (Intel Xeon).", "Together these used 26 vCPU-minutes.", "Of these, the runs added for a study of the band edges with spin–orbit coupling (methods run: r²SCAN, r²SCAN+SOC) used 17 vCPU-minutes.", "A calculation may also rest on runs that weren't added for it."]}}